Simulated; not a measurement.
{"formula": "Nb10Si7", "space_group": "P-31m", "property": "Bader charges", "method": {"name": "r²SCAN, with Bader's analysis of the density", "program": "our DFT code", "known_error": "In our tests on over 100 crystals, our DFT code's and VASP's mean charges of an element differed by 0.01 e in the median, and by about 0.3 e at most, in perchlorates, where our DFT code's match a calculation with all the electrons."}, "notes": ["Sites are numbered by element in the order of the structure's list, and are given only where an element's atoms differ by 0.05 e or more.", "A Bader charge is not an oxidation state: in a salt it's usually smaller, and in an alloy it also counts how the atoms share the space.", "Our own script averages the atoms' charges, and gives any maximum of the density on a bond between two like atoms of a non-metal or metalloid to those atoms.", "Electrons between the atoms, as in an electride, count as an atom's unless the density has a maximum there."], "structure": {"cell": {"a": 7.682, "c": 5.315}, "sites": [["Nb", "2c", "1/3", "2/3", 0], ["Nb", "2d", "1/3", "2/3", 0.5], ["Nb", "6k", 0.2616, 0, 0.2664], ["Si", "1a", 0, 0, 0], ["Si", "6k", 0.3929, 0, 0.7518]], "relaxed_in": "r²SCAN", "starting_structure": "a guess, made by putting other elements into another crystal's structure, and relaxing or resizing it with learned potentials"}, "values": {"mean_charges_e": {"Nb": 0.84, "Si": -1.2}, "charges_of_unlike_sites_e": {"Nb1": 0.8, "Nb2": 0.79, "Nb3": 0.87, "Si1": -1.0, "Si2": -1.24}, "mean_basin_volumes_Å3": {"Nb": 14.8, "Si": 17.7}}, "ground_state": {"method": "r²SCAN", "program": "our DFT code", "energy_above_hull_meV_per_atom": 47, "magnetic_order": "none"}, "run_times": {"this_property": ["Our DFT code, r²SCAN single point with Bader charges (17 atoms, 490 k-points): 20 s on 16 vCPUs (AMD EPYC)."]}}